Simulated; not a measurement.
{"series": "Selective deposition: Hf(NMe₂)₄ [tetrakis(dimethylamido)hafnium] on a layer of APTES [(3-aminopropyl)triethoxysilane] on each surface", "what_changes": "the surface", "about": "These values are gathered from the members' own records, and the series may have further members that aren't given here. A pair of members is compared in the methods that have both. The methods disagree on it if two put it in opposite orders, each by more than any stated margin, and it's otherwise too close to tell if one is within that margin. Signs are counted likewise. A percentage is null where the mean size is within the margin. Agreement between methods doesn't show that they're right.", "quantities": [{"quantity": "the whole precursor's adsorption energy on the full layer, in eV", "methods_and_checks": ["Plane-wave PAW DFT on slabs in the DFT code. Learned potentials proposed the structures, r²SCAN+rVV10 converged them, and any other method is a single point on those. Energies have no zero-point terms. Each member has the fastest of its searched reactions, by transition-state theory at 250 °C and 10 Pa, so the sort can change along the series. A product can fall back until its by-product leaves, or until a further step uses it up, which is assumed to take a second. An H atom that splits off an arriving molecule on a metal is assumed not to return. The layer is one packing in a small periodic cell, on an ideal slab, and a missing molecule repeats in every cell. A real layer has a range of gaps, and boundaries and dirt, and can spread aside to make room. A co-reactant can also change it, as by hydrolysing a silane's remaining ligands. So these numbers don't say whether a real film grows. No barrier in a layer has been checked against a measurement. Forty cases on layers were searched again, from another seed and with twice the effort. In r²SCAN+rVV10, 76 bound states moved by 0.06 eV on average (5% of the binding), and three were lower by 0.2 to 0.9 eV. 126 reactions' tops moved by 0.15 eV (13% of their mean distance from the gas's level): 12 were lower by 0.2 to 1.3 eV, and 14 higher by 0.2 to 1.0. So the fastest rate at 250 °C moved over a hundredfold on 17 of 75 faces. Both searches share their potentials and their rules for sites, and can miss the same path. These are calculated steps on ideal slabs, and no forecast of whether or where a film grows, even where the methods agree. A rule that we built on such steps called 22 of 50 published cases of selective deposition rightly (44%), where always saying “no selectivity” gets 25."], "members": [{"member": "amorphous HfO₂ with 6.7 OH per nm²", "r²SCAN+rVV10": -0.92, "rev-vdW-DF2": -0.79, "optB88-vdW": -1.19, "HSE06-D3(BJ)": -0.96, "ωB97M-V": -1.04}, {"member": "amorphous SiO₂ with 4.1 OH per nm²", "r²SCAN+rVV10": -0.75, "rev-vdW-DF2": -0.6, "optB88-vdW": -0.97, "HSE06-D3(BJ)": -0.72, "ωB97M-V": -0.86}, {"member": "amorphous Si₃N₄ with 4.3 NH₂ and 4.3 NH per nm²", "r²SCAN+rVV10": -0.95, "rev-vdW-DF2": -0.79, "optB88-vdW": -1.28, "HSE06-D3(BJ)": -0.85, "ωB97M-V": -1.08}, {"member": "bare W(110)", "r²SCAN+rVV10": -0.71, "rev-vdW-DF2": -0.62, "optB88-vdW": -0.91}], "agreement": {"margin": 0.1, "all methods": {"on_each_member's_sign": {"agree": 4, "disagree": 0}, "on_each_pair's_order": {"agree": 4, "disagree": 0, "too_close_to_tell": 2}}, "rev-vdW-DF2 against r²SCAN+rVV10": {"on_each_member's_sign": {"agree": 4, "disagree": 0}, "on_each_pair's_order": {"agree": 4, "disagree": 0, "too_close_to_tell": 2}, "mean_difference": 0.132, "mean_absolute_difference_as_percent_of_the_mean_size": 15.9, "mean_absolute_difference_in_changes_between_members_as_percent_of_their_mean_size": 25.8}, "optB88-vdW against r²SCAN+rVV10": {"on_each_member's_sign": {"agree": 4, "disagree": 0}, "on_each_pair's_order": {"agree": 4, "disagree": 0, "too_close_to_tell": 2}, "mean_difference": -0.255, "mean_absolute_difference_as_percent_of_the_mean_size": 30.6, "mean_absolute_difference_in_changes_between_members_as_percent_of_their_mean_size": 49.4}, "HSE06-D3(BJ) against r²SCAN+rVV10": {"on_each_member's_sign": {"agree": 3, "disagree": 0}, "on_each_pair's_order": {"agree": 2, "disagree": 0, "too_close_to_tell": 1}, "mean_difference": 0.03, "mean_absolute_difference_as_percent_of_the_mean_size": 6.5, "mean_absolute_difference_in_changes_between_members_as_percent_of_their_mean_size": 70.0}, "ωB97M-V against r²SCAN+rVV10": {"on_each_member's_sign": {"agree": 3, "disagree": 0}, "on_each_pair's_order": {"agree": 2, "disagree": 0, "too_close_to_tell": 1}, "mean_difference": -0.12, "mean_absolute_difference_as_percent_of_the_mean_size": 13.7, "mean_absolute_difference_in_changes_between_members_as_percent_of_their_mean_size": 10.0}}}, {"quantity": "the energy of the fastest reaction's top on the full layer, from the reactants, in eV", "methods_and_checks": ["Plane-wave PAW DFT on slabs in the DFT code. Learned potentials proposed the structures, r²SCAN+rVV10 converged them, and any other method is a single point on those. Energies have no zero-point terms. Each member has the fastest of its searched reactions, by transition-state theory at 250 °C and 10 Pa, so the sort can change along the series. A product can fall back until its by-product leaves, or until a further step uses it up, which is assumed to take a second. An H atom that splits off an arriving molecule on a metal is assumed not to return. The layer is one packing in a small periodic cell, on an ideal slab, and a missing molecule repeats in every cell. A real layer has a range of gaps, and boundaries and dirt, and can spread aside to make room. A co-reactant can also change it, as by hydrolysing a silane's remaining ligands. So these numbers don't say whether a real film grows. No barrier in a layer has been checked against a measurement. Forty cases on layers were searched again, from another seed and with twice the effort. In r²SCAN+rVV10, 76 bound states moved by 0.06 eV on average (5% of the binding), and three were lower by 0.2 to 0.9 eV. 126 reactions' tops moved by 0.15 eV (13% of their mean distance from the gas's level): 12 were lower by 0.2 to 1.3 eV, and 14 higher by 0.2 to 1.0. So the fastest rate at 250 °C moved over a hundredfold on 17 of 75 faces. Both searches share their potentials and their rules for sites, and can miss the same path. These are calculated steps on ideal slabs, and no forecast of whether or where a film grows, even where the methods agree. A rule that we built on such steps called 22 of 50 published cases of selective deposition rightly (44%), where always saying “no selectivity” gets 25."], "members": [{"member": "amorphous HfO₂ with 6.7 OH per nm²", "note": "[C₇H₁₇NO₂Si]H* + Hf(NMe₂)₄ → [C₇H₁₇NO₂Si]Hf(NMe₂)₃* + HNMe₂, where the inhibitor's group is in square brackets.", "r²SCAN+rVV10": -0.19, "rev-vdW-DF2": -0.06, "optB88-vdW": -0.4, "HSE06-D3(BJ)": -0.11, "ωB97M-V": -0.19}, {"member": "amorphous SiO₂ with 4.1 OH per nm²", "note": "[C₇H₁₇NO₂Si]H* + Hf(NMe₂)₄ → [C₇H₁₇NO₂Si]Hf(NMe₂)₃* + HNMe₂, where the inhibitor's group is in square brackets.", "r²SCAN+rVV10": -0.24, "rev-vdW-DF2": -0.17, "optB88-vdW": -0.47, "HSE06-D3(BJ)": -0.27, "ωB97M-V": -0.21}, {"member": "amorphous Si₃N₄ with 4.3 NH₂ and 4.3 NH per nm²", "note": "[C₉H₂₁NO₃Si]H* + Hf(NMe₂)₄ → [C₉H₂₁NO₃Si]Hf(NMe₂)₃* + HNMe₂, where the inhibitor's group is in square brackets.", "r²SCAN+rVV10": -0.25, "rev-vdW-DF2": 0.12, "optB88-vdW": -0.34, "HSE06-D3(BJ)": -0.13, "ωB97M-V": -0.41}, {"member": "bare W(110)", "note": "[C₇H₁₇NO₂Si]H* + Hf(NMe₂)₄ → [C₇H₁₇NO₂Si]Hf(NMe₂)₃* + HNMe₂, where the inhibitor's group is in square brackets.", "r²SCAN+rVV10": 0.15, "rev-vdW-DF2": 0.27, "optB88-vdW": -0.06}], "agreement": {"margin": 0.1, "all methods": {"on_each_member's_sign": {"agree": 1, "disagree": 1, "too_close_to_tell": 2}, "on_each_pair's_order": {"agree": 3, "disagree": 2, "too_close_to_tell": 1}}, "rev-vdW-DF2 against r²SCAN+rVV10": {"on_each_member's_sign": {"agree": 2, "disagree": 1, "too_close_to_tell": 1}, "on_each_pair's_order": {"agree": 3, "disagree": 0, "too_close_to_tell": 3}, "mean_difference": 0.172, "mean_absolute_difference_as_percent_of_the_mean_size": 83.1, "mean_absolute_difference_in_changes_between_members_as_percent_of_their_mean_size": 72.8}, "optB88-vdW against r²SCAN+rVV10": {"on_each_member's_sign": {"agree": 3, "disagree": 0, "too_close_to_tell": 1}, "on_each_pair's_order": {"agree": 3, "disagree": 0, "too_close_to_tell": 3}, "mean_difference": -0.185, "mean_absolute_difference_as_percent_of_the_mean_size": 89.2, "mean_absolute_difference_in_changes_between_members_as_percent_of_their_mean_size": 33.6}, "HSE06-D3(BJ) against r²SCAN+rVV10": {"on_each_member's_sign": {"agree": 3, "disagree": 0}, "on_each_pair's_order": {"agree": 0, "disagree": 0, "too_close_to_tell": 3}, "mean_difference": 0.0567, "mean_absolute_difference_as_percent_of_the_mean_size": 33.8, "mean_absolute_difference_in_changes_between_members_as_percent_of_their_mean_size": null}, "ωB97M-V against r²SCAN+rVV10": {"on_each_member's_sign": {"agree": 3, "disagree": 0}, "on_each_pair's_order": {"agree": 0, "disagree": 0, "too_close_to_tell": 3}, "mean_difference": -0.0433, "mean_absolute_difference_as_percent_of_the_mean_size": 27.9, "mean_absolute_difference_in_changes_between_members_as_percent_of_their_mean_size": null}}}, {"quantity": "the whole precursor's adsorption energy on the layer with one molecule missing, in eV", "methods_and_checks": ["Plane-wave PAW DFT on slabs in the DFT code. Learned potentials proposed the structures, r²SCAN+rVV10 converged them, and any other method is a single point on those. Energies have no zero-point terms. Each member has the fastest of its searched reactions, by transition-state theory at 250 °C and 10 Pa, so the sort can change along the series. A product can fall back until its by-product leaves, or until a further step uses it up, which is assumed to take a second. An H atom that splits off an arriving molecule on a metal is assumed not to return. The layer is one packing in a small periodic cell, on an ideal slab, and a missing molecule repeats in every cell. A real layer has a range of gaps, and boundaries and dirt, and can spread aside to make room. A co-reactant can also change it, as by hydrolysing a silane's remaining ligands. So these numbers don't say whether a real film grows. No barrier in a layer has been checked against a measurement. Forty cases on layers were searched again, from another seed and with twice the effort. In r²SCAN+rVV10, 76 bound states moved by 0.06 eV on average (5% of the binding), and three were lower by 0.2 to 0.9 eV. 126 reactions' tops moved by 0.15 eV (13% of their mean distance from the gas's level): 12 were lower by 0.2 to 1.3 eV, and 14 higher by 0.2 to 1.0. So the fastest rate at 250 °C moved over a hundredfold on 17 of 75 faces. Both searches share their potentials and their rules for sites, and can miss the same path. These are calculated steps on ideal slabs, and no forecast of whether or where a film grows, even where the methods agree. A rule that we built on such steps called 22 of 50 published cases of selective deposition rightly (44%), where always saying “no selectivity” gets 25."], "members": [{"member": "amorphous HfO₂ with 6.7 OH per nm²", "r²SCAN+rVV10": -1.46, "rev-vdW-DF2": -1.2, "optB88-vdW": -1.63, "HSE06-D3(BJ)": -1.51, "ωB97M-V": -1.58}, {"member": "amorphous SiO₂ with 4.1 OH per nm²", "note": "No sound bound state of the whole precursor was found, but a pose reacted as DFT relaxed it."}, {"member": "amorphous Si₃N₄ with 4.3 NH₂ and 4.3 NH per nm²", "r²SCAN+rVV10": -1.08, "rev-vdW-DF2": -0.73, "optB88-vdW": -1.21, "HSE06-D3(BJ)": -1.02, "ωB97M-V": -1.31}, {"member": "bare W(110)", "r²SCAN+rVV10": -2.53, "rev-vdW-DF2": -2.02, "optB88-vdW": -2.18}], "agreement": {"margin": 0.1, "all methods": {"on_each_member's_sign": {"agree": 3, "disagree": 0}, "on_each_pair's_order": {"agree": 3, "disagree": 0}}, "rev-vdW-DF2 against r²SCAN+rVV10": {"on_each_member's_sign": {"agree": 3, "disagree": 0}, "on_each_pair's_order": {"agree": 3, "disagree": 0}, "mean_difference": 0.373, "mean_absolute_difference_as_percent_of_the_mean_size": 22.1, "mean_absolute_difference_in_changes_between_members_as_percent_of_their_mean_size": 17.2}, "optB88-vdW against r²SCAN+rVV10": {"on_each_member's_sign": {"agree": 3, "disagree": 0}, "on_each_pair's_order": {"agree": 3, "disagree": 0}, "mean_difference": 0.0167, "mean_absolute_difference_as_percent_of_the_mean_size": 12.8, "mean_absolute_difference_in_changes_between_members_as_percent_of_their_mean_size": 35.9}, "HSE06-D3(BJ) against r²SCAN+rVV10": {"on_each_member's_sign": {"agree": 2, "disagree": 0}, "on_each_pair's_order": {"agree": 1, "disagree": 0}, "mean_difference": 0.005, "mean_absolute_difference_as_percent_of_the_mean_size": 4.3, "mean_absolute_difference_in_changes_between_members_as_percent_of_their_mean_size": 28.9}, "ωB97M-V against r²SCAN+rVV10": {"on_each_member's_sign": {"agree": 2, "disagree": 0}, "on_each_pair's_order": {"agree": 1, "disagree": 0}, "mean_difference": -0.175, "mean_absolute_difference_as_percent_of_the_mean_size": 13.8, "mean_absolute_difference_in_changes_between_members_as_percent_of_their_mean_size": 28.9}}}, {"quantity": "the energy of the fastest reaction's top on the layer with one molecule missing, from the reactants, in eV", "methods_and_checks": ["Plane-wave PAW DFT on slabs in the DFT code. Learned potentials proposed the structures, r²SCAN+rVV10 converged them, and any other method is a single point on those. Energies have no zero-point terms. Each member has the fastest of its searched reactions, by transition-state theory at 250 °C and 10 Pa, so the sort can change along the series. A product can fall back until its by-product leaves, or until a further step uses it up, which is assumed to take a second. An H atom that splits off an arriving molecule on a metal is assumed not to return. The layer is one packing in a small periodic cell, on an ideal slab, and a missing molecule repeats in every cell. A real layer has a range of gaps, and boundaries and dirt, and can spread aside to make room. A co-reactant can also change it, as by hydrolysing a silane's remaining ligands. So these numbers don't say whether a real film grows. No barrier in a layer has been checked against a measurement. Forty cases on layers were searched again, from another seed and with twice the effort. In r²SCAN+rVV10, 76 bound states moved by 0.06 eV on average (5% of the binding), and three were lower by 0.2 to 0.9 eV. 126 reactions' tops moved by 0.15 eV (13% of their mean distance from the gas's level): 12 were lower by 0.2 to 1.3 eV, and 14 higher by 0.2 to 1.0. So the fastest rate at 250 °C moved over a hundredfold on 17 of 75 faces. Both searches share their potentials and their rules for sites, and can miss the same path. These are calculated steps on ideal slabs, and no forecast of whether or where a film grows, even where the methods agree. A rule that we built on such steps called 22 of 50 published cases of selective deposition rightly (44%), where always saying “no selectivity” gets 25."], "members": [{"member": "amorphous HfO₂ with 6.7 OH per nm²", "note": "O–H* + Hf(NMe₂)₄ → O–Hf(NMe₂)₃* + HNMe₂. Somewhere on its path other bonds changed too, or an inhibitor was pushed up.", "r²SCAN+rVV10": -1.1, "rev-vdW-DF2": -0.85, "optB88-vdW": -1.3, "HSE06-D3(BJ)": -1.13, "ωB97M-V": -1.18}, {"member": "amorphous SiO₂ with 4.1 OH per nm²", "note": "O–H* + Hf(NMe₂)₄ → O–Hf(NMe₂)₃* + HNMe₂. Its top is a constrained structure, and no saddle.", "r²SCAN+rVV10": -1.18, "rev-vdW-DF2": -0.97, "optB88-vdW": -1.42, "HSE06-D3(BJ)": -1.16, "ωB97M-V": -1.17}, {"member": "amorphous Si₃N₄ with 4.3 NH₂ and 4.3 NH per nm²", "note": "N–H* + Hf(NMe₂)₄ → N–Hf(NMe₂)₃* + HNMe₂. Somewhere on its path other bonds changed too, or an inhibitor was pushed up.", "r²SCAN+rVV10": -0.76, "rev-vdW-DF2": -0.46, "optB88-vdW": -0.88, "HSE06-D3(BJ)": -0.74, "ωB97M-V": -0.87}, {"member": "bare W(110)", "note": "Hf(NMe₂)₄ → C₈H₂₃HfN₄* + H*, by C–H scission.", "r²SCAN+rVV10": -1.95, "rev-vdW-DF2": -1.44, "optB88-vdW": -1.52}], "agreement": {"margin": 0.1, "all methods": {"on_each_member's_sign": {"agree": 4, "disagree": 0}, "on_each_pair's_order": {"agree": 4, "disagree": 0, "too_close_to_tell": 2}}, "rev-vdW-DF2 against r²SCAN+rVV10": {"on_each_member's_sign": {"agree": 4, "disagree": 0}, "on_each_pair's_order": {"agree": 5, "disagree": 0, "too_close_to_tell": 1}, "mean_difference": 0.318, "mean_absolute_difference_as_percent_of_the_mean_size": 25.5, "mean_absolute_difference_in_changes_between_members_as_percent_of_their_mean_size": 26.0}, "optB88-vdW against r²SCAN+rVV10": {"on_each_member's_sign": {"agree": 4, "disagree": 0}, "on_each_pair's_order": {"agree": 4, "disagree": 0, "too_close_to_tell": 2}, "mean_difference": -0.0325, "mean_absolute_difference_as_percent_of_the_mean_size": 19.8, "mean_absolute_difference_in_changes_between_members_as_percent_of_their_mean_size": 57.3}, "HSE06-D3(BJ) against r²SCAN+rVV10": {"on_each_member's_sign": {"agree": 3, "disagree": 0}, "on_each_pair's_order": {"agree": 2, "disagree": 0, "too_close_to_tell": 1}, "mean_difference": 0.00333, "mean_absolute_difference_as_percent_of_the_mean_size": 2.3, "mean_absolute_difference_in_changes_between_members_as_percent_of_their_mean_size": 11.9}, "ωB97M-V against r²SCAN+rVV10": {"on_each_member's_sign": {"agree": 3, "disagree": 0}, "on_each_pair's_order": {"agree": 2, "disagree": 0, "too_close_to_tell": 1}, "mean_difference": -0.06, "mean_absolute_difference_as_percent_of_the_mean_size": 6.6, "mean_absolute_difference_in_changes_between_members_as_percent_of_their_mean_size": 28.6}}}]}